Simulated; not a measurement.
{"material": "Cmc2₁ Si₂N₂O(110) on Fm-3m HfO₂(110)", "family": "junctions of semiconductors and insulators", "design": {"substrate": "HfO2 Fm-3m", "film": "Si2N2O", "fit": 1}, "method": "One abrupt interface between two stoichiometric slabs in vacuum, at 0 K, with the film strained to the substrate. Indices are on the axes of each space group's standard setting. Each crystal was relaxed beforehand in r²SCAN+rVV10 in VASP. The learned potential PET-MAD ranked its faces and endings, and with D3 chose the arrangement, and but for magnetic metals and some other magnets set the film's thinning and inner displacements and each slab's far face, which DFT holds as they are. r²SCAN+rVV10 in our DFT code (PAW, 480 eV, dipole correction) relaxed up to 6 Å on each side of the interface, and the same atoms of each slab alone, for up to three pairs of endings. The values are those of the pair with the highest work of separation less the cost of its two cuts, which is the potential's less what the bare slabs gain in DFT. Band edges are those of the unstrained bulk crystals in HSE06, plus any spin–orbit shift from r²SCAN in VASP, lined up by the atoms' potentials in each slab's middle, and followed to the interface along any field there.", "check_against_measurements": {"summary": "The valence offsets were compared with published measurements on 103 pairs, whatever face was measured, and the conduction offsets on 40, many of them derived from measured gaps. They were 0.91 and 0.93 eV off (root mean square). Half of the valence offsets were within 0.38 eV, but 19 missed by over 1 eV, and the worst by 3.9 eV. Sorted afterwards, those with a face that is said to be made neutral by a partly filled plane, or with a warning of a field, did no better than predicting no change, and those with a gap of over 6 eV were about 1.2 eV off. The work and the dipole are unchecked. About a fifth of the library was added after this comparison: most of its magnets, ordered alloys and semimetals, every crystal of over 24 atoms, and those with Pr, Nd or a noble gas.", "properties": {"valence offset": {"bar": "missed, with a mean error in a change of 0.92 eV, against a bar of 0.35 and 1.76 for predicting no change", "least_change_taken_as_resolved": "0.95 eV"}, "conduction offset": {"bar": "missed, with a mean error in a change of 0.70 eV, against a bar of 0.35 and 1.42 for predicting no change", "least_change_taken_as_resolved": "0.95 eV"}}}, "known_limit": "Our DFT code often warns that a k-mesh, which is shifted off Γ, lacks the crystal's symmetry. For 107 bulk crystals with that warning, the HSE06 gaps were within 0.1 eV of VASP's. Its effect on the slabs is untested.", "warnings": ["Nothing tests how far the two crystals would react in time, or whether this interface could be grown. Other faces, endings or oxygen contents can give very different values."], "caution": "Some of these results are doubtful; see the notes after them.", "substrate": {"formula": "HfO2", "space_group": "Fm-3m", "lattice_lengths_A": [5.038, 5.038, 5.038], "face": "(110)", "cells_in_the_ending": 1, "outer_planes_before_relaxing": "HfO₂, HfO₂ at 1.8 Å", "on_the_relaxed_bare_face": "each element's outermost atom lies at a depth of 0.0 Å for O and 0.3 Å for Hf", "hse06_gap_eV": 5.43, "r2scan_rvv10_gap_without_spin_orbit_coupling_eV": 4.29, "spin_orbit_coupling_included": true, "bare_ionisation_energy_eV": 6.61, "bare_electron_affinity_eV": 1.17}, "film": {"formula": "Si2N2O", "space_group": "Cmc2_1", "lattice_lengths_A": [8.874, 5.489, 4.849], "face": "(110)", "cells_in_the_ending": 1, "outer_planes_before_relaxing": "SiN, O at 0.6 Å, N at 1.2 Å, Si₂ at 1.6 Å", "on_the_relaxed_bare_face": "each element's outermost atom lies at a depth of 0.0 Å for N, 0.4 Å for Si and 0.5 Å for O", "note": "The lattice lengths are the unstrained crystal's, and the bare levels the strained film's.", "hse06_gap_eV": 6.65, "r2scan_rvv10_gap_without_spin_orbit_coupling_eV": 5.54, "spin_orbit_coupling_included": false, "bare_ionisation_energy_eV": 7.99, "bare_electron_affinity_eV": 1.33}, "fit": "2 cells of Si₂N₂O(110) on 3 of HfO₂(110), with [001] along [001], in 53.8 Å² and 179 atoms; the film is strained by +3.9% and +2.4% in the plane and −1.9% along its normal", "values": {"valence_offset_eV": 1.1, "conduction_offset_eV": 2.32, "work_of_separation_J_per_m2": 2.4, "shortest_distance_across_A": 1.65, "interface_dipole_eV": 2.48, "alignment": "staggered (type II), with the lower conduction edge in HfO₂ and the higher valence edge in Si₂N₂O"}, "standard_errors": {}, "definitions": {"valence_offset_eV": "The film's valence edge less the substrate's.", "conduction_offset_eV": "The film's conduction edge less the substrate's.", "work_of_separation_J_per_m2": "The energy to part the interface into two relaxed slabs, with the film still strained.", "shortest_distance_across_A": "The shortest distance between an atom of the substrate and one of the film.", "interface_dipole_eV": "How far joining raises the film's levels against the substrate's, from where a common vacuum level puts them."}, "search": ["the learned potential PET-MAD, with D3's dispersion, relaxed 32 placings, and has a work of separation of 2.47 J/m² for this one", "HfO₂ ends, before relaxing and in one cell of its face, in HfO₂, HfO₂ at 1.8 Å", "Si₂N₂O ends, before relaxing and in one cell of its face, in SiN, O at 0.6 Å, N at 1.2 Å, Si₂ at 1.6 Å"], "other_endings": [], "bonding": "shortest distance across 1.65 Å (Si–O, the film's atom first); contacts within 1.17 times their covalent radii and 0.7 Å of both atoms' shortest: Si–O 3.7 per nm² at 1.65–1.67 Å, N–Hf 3.7 per nm² at 2.18 Å", "structure": {"cell_A": [[0.0, 5.038, 0.0], [-10.687, 0.0, 0.0], [0.0, 0.0, 50.4]], "symbols": "Hf O O Hf O O Hf O O Hf O O Hf O O Hf O O Hf O O Hf O O Hf O O Hf O O Hf O O Hf O O Hf O O Hf O O Hf O O Hf O O Hf O O Hf O O Hf O O Hf O O Hf O O Hf O O Hf O O Hf O O Hf O O Hf O O Hf O O Hf O O Hf O O Hf O O Hf O O Hf O O Hf O O N Si O N Si Si N O Si N N Si O N Si Si N O Si N N Si O N Si Si N O Si N N Si O N Si Si N O Si N N Si O N Si Si N O Si N N Si O N Si Si N O Si N N Si O N Si Si N O Si N N Si O N Si Si N O Si N", "substrate_atoms": 99, "positions_from_the_learned_potential_A": [[-3.56, 5.03, 7.15], [-5.34, 1.21, 6.89], [-5.34, 3.82, 6.89], [-5.34, 2.52, 8.55], [-3.56, 3.76, 8.72], [-7.12, 1.26, 8.72], [-7.13, 0.0, 10.57], [-5.34, 1.26, 10.5], [-5.34, 3.78, 10.5], [-5.34, 2.52, 12.28], [-7.12, 3.78, 12.28], [-3.56, 1.26, 12.28], [-7.12, 0.0, 14.06], [-5.34, 1.26, 14.06], [-5.34, 3.78, 14.06], [-5.34, 2.52, 15.85], [-7.12, 3.78, 15.85], [-7.12, 1.26, 15.85], [-7.12, 0.0, 17.63], [-5.34, 1.26, 17.63], [-5.34, 3.78, 17.63], [-5.34, 2.52, 19.41], [-7.12, 3.78, 19.41], [-7.12, 1.26, 19.41], [-7.06, 5.02, 21.2], [-5.33, 1.05, 21.08], [-5.37, 3.6, 21.32], [-5.3, 2.72, 23.32], [-7.33, 3.97, 23.04], [-6.96, 1.45, 23.03], [-7.05, 0.32, 24.85], [-5.32, 1.47, 25.01], [-5.42, 4.08, 24.76], [-10.69, 5.03, 7.15], [-1.78, 1.21, 6.89], [-1.78, 3.82, 6.89], [-1.78, 2.52, 8.55], [-10.69, 3.76, 8.72], [-3.56, 1.26, 8.72], [-3.56, 0.0, 10.57], [-1.78, 1.26, 10.5], [-1.78, 3.78, 10.5], [-1.78, 2.52, 12.28], [-3.56, 3.78, 12.28], [-0.0, 1.26, 12.28], [-3.56, 0.0, 14.06], [-1.78, 1.26, 14.06], [-1.78, 3.78, 14.06], [-1.78, 2.52, 15.85], [-3.56, 3.78, 15.85], [-3.56, 1.26, 15.85], [-3.56, 0.0, 17.63], [-1.78, 1.26, 17.63], [-1.78, 3.78, 17.63], [-1.78, 2.52, 19.41], [-3.56, 3.78, 19.41], [-3.56, 1.26, 19.41], [-3.64, 5.0, 21.21], [-1.89, 1.19, 21.23], [-1.58, 3.66, 21.28], [-1.85, 2.37, 22.99], [-3.4, 3.89, 23.01], [-3.68, 1.37, 23.07], [-3.64, 0.2, 24.9], [-1.63, 0.89, 24.56], [-2.81, 3.35, 25.38], [-7.12, 5.03, 7.15], [-8.91, 1.21, 6.89], [-8.91, 3.82, 6.89], [-8.9, 2.52, 8.55], [-7.12, 3.76, 8.72], [-10.69, 1.26, 8.72], [-0.0, 0.0, 10.57], [-8.91, 1.26, 10.5], [-8.91, 3.78, 10.5], [-8.91, 2.52, 12.28], [0.0, 3.78, 12.28], [-7.12, 1.26, 12.28], [0.0, 0.0, 14.06], [-8.91, 1.26, 14.06], [-8.91, 3.78, 14.06], [-8.91, 2.52, 15.85], [0.0, 3.78, 15.85], [0.0, 1.26, 15.85], [0.0, 0.0, 17.63], [-8.91, 1.26, 17.63], [-8.91, 3.78, 17.63], [-8.91, 2.52, 19.41], [0.0, 3.78, 19.41], [0.0, 1.26, 19.41], [-0.02, 0.02, 21.07], [-8.79, 1.26, 21.21], [-9.08, 3.75, 21.23], [-8.82, 2.48, 22.91], [-0.02, 3.48, 23.55], [-10.67, 1.09, 22.81], [-10.54, 0.06, 24.63], [-8.96, 1.19, 24.49], [-8.53, 3.78, 25.38], [-7.01, 3.66, 43.51], [-6.63, 0.11, 43.07], [-5.13, 0.65, 42.97], [-7.82, 1.13, 42.45], [-7.57, 2.85, 42.16], [-3.92, 0.31, 41.88], [-9.06, 3.63, 41.58], [-6.41, 2.95, 40.98], [-4.85, 2.82, 40.52], [-4.41, 1.12, 40.43], [-4.73, 3.64, 39.0], [-4.32, 0.29, 38.91], [-8.14, 0.48, 38.37], [-5.47, 1.11, 37.87], [-5.21, 2.82, 37.55], [-6.91, 0.3, 37.31], [-6.65, 3.63, 36.98], [-3.98, 3.0, 36.49], [-7.79, 2.82, 35.94], [-7.39, 1.12, 35.85], [-7.7, 3.64, 34.42], [-7.28, 0.3, 34.33], [-5.75, 0.48, 33.79], [-8.43, 1.11, 33.29], [-8.17, 2.82, 32.97], [-4.52, 0.3, 32.73], [-4.26, 3.63, 32.4], [-6.93, 3.0, 31.91], [-5.41, 2.83, 31.36], [-5.01, 1.14, 31.3], [-5.37, 3.68, 29.86], [-4.9, 0.32, 29.78], [-8.74, 0.52, 29.14], [-6.01, 1.17, 28.75], [-5.8, 2.88, 28.38], [-7.45, 0.41, 28.11], [-7.21, 3.74, 27.76], [-4.55, 3.17, 27.38], [-8.37, 2.88, 26.76], [-7.77, 1.28, 26.69], [-1.67, 3.66, 43.51], [-1.29, 0.11, 43.07], [-10.47, 0.65, 42.97], [-2.48, 1.13, 42.45], [-2.23, 2.85, 42.16], [-9.26, 0.31, 41.88], [-3.71, 3.63, 41.58], [-1.06, 2.95, 40.98], [-10.19, 2.82, 40.52], [-9.75, 1.12, 40.43], [-10.07, 3.64, 39.0], [-9.67, 0.29, 38.91], [-2.79, 0.48, 38.37], [-0.13, 1.11, 37.87], [-10.56, 2.82, 37.55], [-1.56, 0.3, 37.31], [-1.31, 3.63, 36.98], [-9.32, 3.0, 36.49], [-2.45, 2.82, 35.94], [-2.04, 1.12, 35.85], [-2.35, 3.64, 34.42], [-1.94, 0.3, 34.33], [-0.41, 0.48, 33.79], [-3.08, 1.11, 33.29], [-2.83, 2.82, 32.97], [-9.86, 0.3, 32.73], [-9.61, 3.63, 32.4], [-1.59, 3.0, 31.91], [-0.06, 2.81, 31.35], [-10.34, 1.11, 31.26], [-10.63, 3.61, 29.83], [-10.25, 0.28, 29.71], [-3.32, 0.38, 29.39], [-0.73, 1.05, 28.65], [-0.47, 2.77, 28.39], [-2.23, 0.23, 28.16], [-1.9, 3.56, 27.87], [-9.94, 2.97, 27.3], [-3.06, 2.7, 26.86], [-2.94, 1.01, 26.83]], "relaxed_positions_A": [[-3.56, 5.03, 7.15], [-5.34, 1.21, 6.89], [-5.34, 3.82, 6.89], [-5.34, 2.52, 8.55], [-3.56, 3.76, 8.72], [-7.12, 1.26, 8.72], [-7.13, 0.0, 10.57], [-5.34, 1.26, 10.5], [-5.34, 3.78, 10.5], [-5.34, 2.52, 12.28], [-7.12, 3.78, 12.28], [-3.56, 1.26, 12.28], [-7.12, 0.0, 14.06], [-5.34, 1.26, 14.06], [-5.34, 3.78, 14.06], [-5.34, 2.52, 15.85], [-7.12, 3.78, 15.85], [-7.12, 1.26, 15.85], [-7.12, 0.0, 17.63], [-5.34, 1.26, 17.63], [-5.34, 3.78, 17.63], [-5.34, 2.52, 19.41], [-7.12, 3.78, 19.41], [-7.12, 1.26, 19.41], [-7.05, 5.02, 21.22], [-5.33, 1.04, 21.06], [-5.36, 3.59, 21.3], [-5.3, 2.7, 23.32], [-7.31, 3.95, 23.02], [-6.95, 1.42, 23.02], [-7.05, 0.3, 24.86], [-5.32, 1.46, 25.0], [-5.41, 4.07, 24.75], [-10.69, 5.03, 7.15], [-1.78, 1.21, 6.89], [-1.78, 3.82, 6.89], [-1.78, 2.52, 8.55], [-10.69, 3.76, 8.72], [-3.56, 1.26, 8.72], [-3.56, 0.0, 10.57], [-1.78, 1.26, 10.5], [-1.78, 3.78, 10.5], [-1.78, 2.52, 12.28], [-3.56, 3.78, 12.28], [0.0, 1.26, 12.28], [-3.56, 0.0, 14.06], [-1.78, 1.26, 14.06], [-1.78, 3.78, 14.06], [-1.78, 2.52, 15.85], [-3.56, 3.78, 15.85], [-3.56, 1.26, 15.85], [-3.56, 0.0, 17.63], [-1.78, 1.26, 17.63], [-1.78, 3.78, 17.63], [-1.78, 2.52, 19.41], [-3.56, 3.78, 19.41], [-3.56, 1.26, 19.41], [-3.64, 4.99, 21.23], [-1.89, 1.18, 21.22], [-1.59, 3.65, 21.26], [-1.86, 2.36, 22.99], [-3.41, 3.87, 22.99], [-3.69, 1.34, 23.06], [-3.64, 0.19, 24.91], [-1.64, 0.86, 24.52], [-2.81, 3.32, 25.33], [-7.12, 5.03, 7.15], [-8.91, 1.21, 6.89], [-8.91, 3.82, 6.89], [-8.9, 2.52, 8.55], [-7.12, 3.76, 8.72], [-10.69, 1.26, 8.72], [-0.0, 0.0, 10.57], [-8.91, 1.26, 10.5], [-8.91, 3.78, 10.5], [-8.91, 2.52, 12.28], [0.0, 3.78, 12.28], [-7.12, 1.26, 12.28], [0.0, 0.0, 14.06], [-8.91, 1.26, 14.06], [-8.91, 3.78, 14.06], [-8.91, 2.52, 15.85], [0.0, 3.78, 15.85], [0.0, 1.26, 15.85], [0.0, 0.0, 17.63], [-8.91, 1.26, 17.63], [-8.91, 3.78, 17.63], [-8.91, 2.52, 19.41], [0.0, 3.78, 19.41], [0.0, 1.26, 19.41], [-0.02, 0.01, 21.09], [-8.8, 1.24, 21.2], [-9.07, 3.73, 21.22], [-8.81, 2.48, 22.92], [-0.02, 3.51, 23.51], [-10.68, 1.12, 22.8], [-10.55, 0.04, 24.63], [-8.95, 1.12, 24.44], [-8.51, 3.7, 25.3], [-7.01, 3.66, 43.48], [-6.63, 0.12, 43.04], [-5.12, 0.66, 42.95], [-7.82, 1.14, 42.42], [-7.57, 2.86, 42.14], [-3.91, 0.32, 41.86], [-9.05, 3.64, 41.55], [-6.4, 2.96, 40.96], [-4.84, 2.82, 40.49], [-4.41, 1.12, 40.41], [-4.72, 3.65, 38.97], [-4.32, 0.3, 38.88], [-8.13, 0.49, 38.34], [-5.46, 1.12, 37.85], [-5.21, 2.82, 37.52], [-6.9, 0.31, 37.28], [-6.64, 3.64, 36.96], [-3.97, 3.01, 36.47], [-7.79, 2.83, 35.92], [-7.38, 1.13, 35.83], [-7.69, 3.65, 34.4], [-7.28, 0.31, 34.31], [-5.75, 0.49, 33.76], [-8.42, 1.12, 33.27], [-8.16, 2.82, 32.94], [-4.51, 0.31, 32.7], [-4.26, 3.64, 32.38], [-6.93, 3.01, 31.89], [-5.41, 2.83, 31.34], [-5.0, 1.15, 31.27], [-5.37, 3.68, 29.83], [-4.89, 0.32, 29.76], [-8.72, 0.5, 29.13], [-5.99, 1.17, 28.7], [-5.79, 2.88, 28.35], [-7.44, 0.4, 28.1], [-7.19, 3.73, 27.7], [-4.53, 3.18, 27.34], [-8.37, 2.86, 26.73], [-7.81, 1.25, 26.66], [-1.66, 3.66, 43.48], [-1.28, 0.12, 43.04], [-10.46, 0.66, 42.95], [-2.48, 1.14, 42.42], [-2.22, 2.86, 42.14], [-9.26, 0.32, 41.86], [-3.71, 3.64, 41.55], [-1.06, 2.96, 40.96], [-10.18, 2.82, 40.49], [-9.75, 1.12, 40.41], [-10.06, 3.65, 38.97], [-9.66, 0.3, 38.88], [-2.79, 0.49, 38.34], [-0.12, 1.12, 37.85], [-10.55, 2.82, 37.52], [-1.56, 0.31, 37.28], [-1.3, 3.64, 36.96], [-9.31, 3.01, 36.47], [-2.44, 2.83, 35.92], [-2.04, 1.13, 35.83], [-2.35, 3.65, 34.4], [-1.93, 0.31, 34.31], [-0.4, 0.49, 33.76], [-3.08, 1.12, 33.27], [-2.82, 2.82, 32.94], [-9.86, 0.31, 32.7], [-9.6, 3.64, 32.38], [-1.58, 3.01, 31.89], [-0.06, 2.81, 31.34], [-10.34, 1.11, 31.23], [-10.62, 3.61, 29.8], [-10.24, 0.28, 29.7], [-3.31, 0.38, 29.36], [-0.71, 1.05, 28.62], [-0.45, 2.78, 28.37], [-2.22, 0.23, 28.15], [-1.89, 3.56, 27.83], [-9.94, 3.0, 27.25], [-3.05, 2.7, 26.84], [-2.93, 1.0, 26.8]], "largest_force_eV_per_A": 0.066}, "notes_on_the_results": {"warnings": ["The joined cell has rearranged, moving an atom of O in HfO₂ by 1.3 Å, and another search could end elsewhere."]}, "run_times": ["structure search with the learned potential PET-MAD and D3 (179 atoms): 692 s on 16 vCPUs (AMD EPYC).", "r²SCAN+rVV10 potentials and edges of a bulk crystal in our DFT code, 2 runs (3 to 10 atoms): 7 to 12 s each on 16 vCPUs (AMD EPYC, Intel Xeon).", "HSE06 band edges of a bulk crystal in our DFT code, 2 runs (3 to 10 atoms): 7 to 8 s each on 16 vCPUs (AMD EPYC, Intel Xeon).", "r²SCAN+rVV10 relaxation of a slab in our DFT code, 3 runs (80 to 179 atoms): 40 to 1,114 s each on 16 vCPUs (AMD EPYC, Intel Xeon).", "r²SCAN+rVV10 single point of a slab in our DFT code, 3 runs (80 to 179 atoms): 18 to 304 s each on 16 vCPUs (AMD EPYC, Intel Xeon)."]}